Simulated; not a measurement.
{"reaction": "Zr(CH3O)Cl3 + CH3OH → Zr(CH3O)2Cl2 + HCl", "what": "Protolysis in the gas: the CH3O of CH3OH takes the place of Cl on Zr, and that leaves with its H.", "about": "One reaction of two uncharged molecules in the gas. The first is a precursor for atomic layer or chemical vapour deposition, a fragment of one or the product of its earlier exchanges, and the other a co-reactant, etchant, by-product or radical that it may meet. Such reactions run where doses overlap, and are only analogues of those on a surface. The reaction was listed by rule, so the same pair may react faster in another way, and its molecules may never have been made. Each is taken as a monomer, though some, such as BH3 and many of Al's, dimerise. Formulas show which atoms are joined, and no multiple bonds.", "method": {"program": "PySCF 2.15.1, in Gaussian basis sets with density fitting. Elements beyond Kr have scalar-relativistic core potentials, and lighter ones no relativity.", "search": "The learned potential OrbMol-v2 searched each molecule's shapes, conformers and spins. It sought the path from random guesses with the bonds half made, and by drawing the free molecules together, and followed each saddle down on both sides. Isomers of one complex are taken to interconvert freely.", "structures": "The lowest few forms of each molecule and the lowest path's saddles were relaxed in ωB97X-D3(BJ), in def2-TZVP with def2-SVP on C and H. So were that path's intermediates, and the reactants' complex and the deepest one where the potential binds them by over 34 kJ/mol, in one whole spin. That functional also gave the harmonic vibrations (by finite differences), the dipoles, the Mayer bond orders and the Hirshfeld charges, whose free atoms are spherical, spin-restricted Hartree–Fock ones.", "energies": "Single points on those structures in def2-TZVPD, with no counterpoise correction. ωB97M-V is the main method, and each molecule has the spin that is lowest in it. Open shells are unrestricted, and so is a singlet saddle, pair's complex or molecule with a partly filled d shell, where ωB97X-D3(BJ) finds that lower. Those states were tested for stability only in that functional, from which the others start. The d⁰ molecules of Cr, Ru and Os were tested too, unless a doubt says otherwise, but are taken as open shells only where all four functionals prefer that by 8 kJ/mol or more, since exact exchange favours it. Other singlet molecules are restricted and untested. r²SCAN has no exact exchange, and usually puts barriers too low. Spin–orbit coupling is left out, but for the levels of free O, OH and halogen atoms, which are from separate first-order PBE0 runs in our DFT code.", "CCSD(T)": "On restricted Hartree–Fock orbitals with a frozen core, in def2-TZVPP, plus MP2's change on going to def2-QZVPP. It isn't extrapolated to a complete basis. Transition metals' outer s and p shells, and the d shells of Ga to Br and In to I, are correlated in these valence bases with no counterpoise correction, which overbinds their saddles and complexes (by up to 26 kJ/mol, or 39%, in a few tests in MP2).", "thermal_terms": "Ideal gases at 1 bar, of rigid rotors with unscaled harmonic vibrations, each in one conformer. The entropy of modes under about 100 cm⁻¹ is damped by Grimme's formula. All the methods share these terms.", "rates": "Transition-state theory from the free reactants over each saddle, with Eckart's tunnelling. That is in series with their meeting, as hard spheres 5 Å across, and with the products' parting, by detailed balance with such a meeting (or for a single product, with its falling apart at kT/h). They're forward rates, in the limit of high pressure, with any complex in a steady state. An error of 10 kJ/mol changes one eightfold at 300 °C. The shared entropies' error can be tenfold too, and isn't in the spread."}, "known_errors": ["Against measurements on small molecules, ωB97M-V missed three of our five marks. Its reaction enthalpies are off by 7 kJ/mol on average (8%) in 27 cases with no transition metal, which passed, and by 20 (24%) in 14 with one, which missed. Its 16 rates of abstraction are off threefold on average, which passed. Its 12 other rates are off twentyfold, and their changes between like cases by 106%, which missed. The worst are its only two of transition metals: Ti(NMe2)4 with NH3 is ten million times too slow, for no known reason, and Fe(CO)4 with H2, which changes spin, 20,000 times too fast. Its 20 activation energies are off by 7 kJ/mol (42%), which missed. In that order CCSD(T), which lacks that Ti case, is off by 6%, 16%, elevenfold, eightfold and 21%. Four more cases have no calculated rate. Nearly all the rates are of silanes and germanes, and none is of Mo, W, Ru, Rh or Ir, nor of an exchange between centres, a silylation, an addition to an oxo or a transfer of O.", "In 47 random cases with a rate, most of them small, a separate search from other random starts gave one over ten times higher in 1 (2%), by 300,000 times, and over ten times lower in 2.", "DFT refines only the potential's lowest saddle for a stage, unless that fails. "], "molecules": {"Zr(CH3O)Cl3": {"spin": "singlet", "reacting_bonds": ["Zr–Cl 2.34 Å, order 1.04"], "charges_e": ["Zr +0.69"], "dipole_D": 3.65, "symmetry_number": 3}, "CH3OH": {"spin": "singlet", "reacting_bonds": ["H–O 0.96 Å, order 0.98"], "dipole_D": 1.78, "symmetry_number": 1}, "Zr(CH3O)2Cl2": {"spin": "singlet", "reacting_bonds": ["Zr–O 1.89 Å, order 0.99"], "charges_e": ["Zr +0.75"], "dipole_D": 4.43, "symmetry_number": 2}, "HCl": {"spin": "singlet", "reacting_bonds": ["H–Cl 1.28 Å, order 0.99"], "dipole_D": 1.26, "symmetry_number": 1}}, "reaction_enthalpy_at_298_K_kJ_mol": {"ωB97M-V": 7.0, "PW6B95-D3(BJ)": 9.9, "PBE0-D3(BJ)": 12.5, "r²SCAN-D4": 10.3, "CCSD(T)": 5.4, "range": "7.1 kJ/mol, 79% of their mean size", "signs": "agree"}, "of_which_zero_point_kJ_mol": -11.2, "reaction_entropy_at_298_K_J_mol_K": -8.9, "ωB97M-V_reaction_free_energy_at_1_bar_kJ_mol": {"100 °C": 10.9, "200 °C": 12.6, "300 °C": 14.3, "400 °C": 16.0}, "paths": [{"whole_spin": "singlet", "tries": 160, "path": "The lowest found. A lower one may exist.", "stages": [{"saddle_between": "the reactants' complex and the products' complex, by descents on the potential, whose saddle is like this one", "imaginary_mode_cm-1": "258i", "enthalpy_over_the_free_reactants_at_298_K_kJ_mol": {"ωB97M-V": 4.0, "PW6B95-D3(BJ)": 8.7, "PBE0-D3(BJ)": 3.7, "r²SCAN-D4": -3.2, "CCSD(T)": 2.7, "range": "11.9 kJ/mol, of values near zero", "signs": "differ"}, "of_which_zero_point_kJ_mol": -8.5, "entropy_at_298_K_J_mol_K": -154.8, "parting": ["Zr–Cl 2.86 Å, order 0.34", "H–O 1.47 Å, order 0.17"], "forming": ["Zr–O 2.01 Å, order 0.72", "H–Cl 1.39 Å, order 0.73"], "charge_on_the_first_reactants_atoms_e": 0.0, "structure_Å": "Zr 0.00 0.00 0.00; C -0.44 2.76 -1.67; H 0.59 3.15 -1.71; H -1.08 3.50 -1.16; H -0.82 2.61 -2.69; O -0.47 1.55 -0.96; Cl -1.71 -1.54 -0.50; Cl 2.58 1.23 0.08; Cl -0.12 0.27 2.34; C 1.75 -2.38 -1.34; H 0.80 -2.94 -1.45; H 2.20 -2.23 -2.34; H 2.44 -2.97 -0.72; O 1.49 -1.13 -0.73; H 2.44 -0.05 -0.44"}], "lowest_complexes_found": [{"what": "the reactants' complex", "enthalpy_over_the_free_reactants_at_298_K_kJ_mol": {"ωB97M-V": -80.4, "PW6B95-D3(BJ)": -74.7, "PBE0-D3(BJ)": -73.7, "r²SCAN-D4": -77.2, "range": "6.7 kJ/mol, 9% of their mean size", "signs": "agree"}, "entropy_at_298_K_J_mol_K": -150.3, "parting": ["Zr–Cl 2.39 Å, order 0.90", "H–O 0.97 Å, order 0.94"], "forming": ["Zr–O 2.33 Å, order 0.28", "H–Cl 2.66 Å, order 0.00"], "charge_on_the_first_reactants_atoms_e": -0.22}]}], "rates": {"°C": [100, 200, 300, 400], "log10_rate_constant_cm3_per_molecule_and_s": {"ωB97M-V": [-15.1, -14.9, -14.7, -14.6], "PW6B95-D3(BJ)": [-15.8, -15.4, -15.1, -14.9], "PBE0-D3(BJ)": [-15.1, -14.9, -14.7, -14.5], "r²SCAN-D4": [-14.1, -14.1, -14.1, -14.0], "CCSD(T)": [-14.9, -14.7, -14.6, -14.5], "range": [1.7, 1.3, 1.0, 0.9]}, "ωB97M-V_log10_chance_per_collision": [-5.7, -5.6, -5.4, -5.3], "ωB97M-V_limited_at_300_°C_by": "a saddle", "ωB97M-V_tunnelling_factor_at_the_highest_saddle": [1.1, 1.0, 1.0, 1.0]}, "run_times": ["search over shapes, conformers and spins, with the learned potential OrbMol-v2, 4 runs (2 to 13 atoms): 10 to 35 s each on 4 vCPUs (AMD EPYC, Intel Xeon).", "ωB97X-D3(BJ) relaxations and vibrations, and single points in four functionals, in PySCF, 2 runs (9 to 13 atoms): 237 to 738 s each on 8 vCPUs (AMD EPYC, Intel Xeon).", "ωB97X-D3(BJ) relaxations and vibrations, and single points in four functionals, in PySCF, 2 runs (2 to 6 atoms): 8 to 31 s each on 4 vCPUs (AMD EPYC).", "search for a reaction's path, with the learned potential OrbMol-v2, 2 runs (15 atoms): 278 to 538 s each on 16 vCPUs (AMD EPYC).", "ωB97X-D3(BJ) saddle search and vibrations, and single points in four functionals, in PySCF (15 atoms): 1,315 s on 8 vCPUs (AMD EPYC).", "ωB97X-D3(BJ) relaxation of a complex, its vibrations, and single points in four functionals, in PySCF (15 atoms): 1,202 s on 8 vCPUs (AMD EPYC).", "CCSD(T) in a triple-zeta basis, and MP2 in that and a quadruple-zeta one, in PySCF (15 atoms): 3,723 s on 32 vCPUs (AMD EPYC).", "CCSD(T) in a triple-zeta basis, and MP2 in that and a quadruple-zeta one, in PySCF, 2 runs (9 to 13 atoms): 1,028 to 2,292 s each on 16 vCPUs (AMD EPYC).", "CCSD(T) in a triple-zeta basis, and MP2 in that and a quadruple-zeta one, in PySCF, 2 runs (2 to 6 atoms): 4 to 21 s each on 4 vCPUs (AMD EPYC)."]}